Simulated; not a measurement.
{"reaction": "Mo(CO)5 + Si(OH)2(OSiH3)2 → MoH(OSi(OH)(OSiH3)2)(CO)5", "site": "Si(OH)2(OSiH3)2 stands for a geminal silanol. The surface is silica.", "fragment": "Mo(CO)5 is a fragment of the precursor Mo(CO)6, and the cost of making it is left out.", "what": "Oxidative addition. It breaks H–O, and makes Mo–H and Mo–O.", "about": "In area-selective deposition, unwanted growth often starts at a few sites or flaws of the surface that should stay bare. This is one first reaction at such a site, of a precursor, a fragment of one, an inhibitor, a co-reactant or a by-product. The second reactant is a small molecule that stands for one site of a surface, and its other groups only cap the bonds that would go on into the solid. It's free in the gas, so it lacks the solid's stiffness, crowding and neighbouring sites, and a cap that bends round and binds can set a value or a trend. Each molecule is taken as a monomer, though some dimerise, as many of Al's do. The entropies and rates are those of two free molecules, so they don't give a chance of sticking to a surface. The reaction was listed by rule, so the same pair may react faster in another way, and its molecules may never have been made. A complex may be held by a cap, and needn't be the lowest. Formulas show which atoms were joined at the start, and no multiple bonds.", "method": {"program": "PySCF 2.15.1, in Gaussian basis sets with density fitting. Elements beyond Kr have scalar-relativistic core potentials, and lighter ones no relativity.", "search": "The learned potential OrbMol-v2 searched each molecule's shapes, conformers and spins. It sought the path from random guesses with the bonds half made, and by drawing the free molecules together, and followed each saddle down on both sides. Isomers of one complex are taken to interconvert freely.", "structures": "The lowest few forms of each molecule and the lowest path's saddles were relaxed in ωB97X-D3(BJ), in def2-TZVP with def2-SVP on C and H. So were that path's intermediates, and the reactants' complex and the deepest one where the potential binds them by over 34 kJ/mol, in one whole spin. That functional also gave the harmonic vibrations (by finite differences), the dipoles, the Mayer bond orders and the Hirshfeld charges, whose free atoms are spherical, spin-restricted Hartree–Fock ones.", "energies": "Single points on those structures in def2-TZVPD, with no counterpoise correction. ωB97M-V is the main method, and each molecule has the spin that is lowest in it. Open shells are unrestricted, and so is a singlet saddle, pair's complex or molecule with a partly filled d shell, where ωB97X-D3(BJ) finds that lower. Those states were tested for stability only in that functional, from which the others start. The d⁰ molecules of Cr, Ru and Os were tested too, unless a doubt says otherwise, but are taken as open shells only where all four functionals prefer that by 8 kJ/mol or more, since exact exchange favours it. Other singlet molecules are restricted and untested. r²SCAN has no exact exchange, and usually puts barriers too low. Spin–orbit coupling is left out, but for the levels of free O, OH and halogen atoms, which are from separate first-order PBE0 runs in our DFT code.", "thermal_terms": "Ideal gases at 1 bar, of rigid rotors with unscaled harmonic vibrations, each in one conformer. The entropy of modes under about 100 cm⁻¹ is damped by Grimme's formula. All the methods share these terms.", "rates": "Transition-state theory from the free reactants over each saddle, with Eckart's tunnelling. That is in series with their meeting, as hard spheres 5 Å across, and with the products' parting, by detailed balance with such a meeting (or for a single product, with its falling apart at kT/h). They're forward rates, in the limit of high pressure, with any complex in a steady state. An error of 10 kJ/mol changes one eightfold at 300 °C. The shared entropies' error can be tenfold too, and isn't in the spread."}, "known_errors": ["Against measurements on small molecules, ωB97M-V missed three of our five marks. Its reaction enthalpies are off by 7 kJ/mol on average (8%) in 27 cases with no transition metal, which passed, and by 20 (24%) in 14 with one, which missed. Its 16 rates of abstraction are off threefold on average, which passed. Its 12 other rates are off twentyfold, and their changes between like cases by 106%, which missed. The worst are its only two of transition metals: Ti(NMe2)4 with NH3 is ten million times too slow, for no known reason, and Fe(CO)4 with H2, which changes spin, 20,000 times too fast. Its 20 activation energies are off by 7 kJ/mol (42%), which missed. In that order CCSD(T), which lacks that Ti case, is off by 6%, 16%, elevenfold, eightfold and 21%. Four more cases have no calculated rate. Nearly all the rates are of silanes and germanes, and none is of Mo, W, Ru, Rh or Ir, nor of an exchange between centres, a silylation, an addition to an oxo or a transfer of O.", "In 47 random cases with a rate, most of them small, a separate search from other random starts gave one over ten times higher in 1 (2%), by 300,000 times, and over ten times lower in 2.", "DFT refines only the potential's lowest saddle for a stage, unless that fails. ", "No site's model was checked against a measurement on a surface. So a small difference between two sites may be chance."], "molecules": {"Mo(CO)5": {"spin": "singlet", "charges_e": ["Mo +0.27"], "dipole_D": 2.78, "symmetry_number": 4}, "Si(OH)2(OSiH3)2": {"spin": "singlet", "reacting_bonds": ["H–O 0.96 Å, order 0.93"], "dipole_D": 1.16, "symmetry_number": 1}, "MoH(OSi(OH)(OSiH3)2)(CO)5": {"spin": "singlet", "reacting_bonds": ["Mo–H 1.71 Å, order 0.69", "Mo–O 2.08 Å, order 0.59"], "charges_e": ["Mo +0.33"], "dipole_D": 1.83, "symmetry_number": 1}}, "the_parted_bond_in_the_product": "H–O 3.65 Å, order 0.00", "reaction_enthalpy_at_298_K_kJ_mol": {"ωB97M-V": -37.1, "PW6B95-D3(BJ)": -13.0, "PBE0-D3(BJ)": -7.9, "r²SCAN-D4": -13.2, "range": "29.2 kJ/mol, 164% of their mean size", "signs": "agree"}, "of_which_zero_point_kJ_mol": -4.4, "reaction_entropy_at_298_K_J_mol_K": -194.6, "ωB97M-V_reaction_free_energy_at_1_bar_kJ_mol": {"100 °C": 36.2, "200 °C": 56.5, "300 °C": 76.7, "400 °C": 96.7}, "paths": [{"whole_spin": "singlet", "tries": 336, "path": "The lowest found. A lower one may exist.", "stages": [{"saddle_between": "the reactants' complex and the product, by descents on the potential, whose saddle is like this one", "imaginary_mode_cm-1": "1198i", "enthalpy_over_the_free_reactants_at_298_K_kJ_mol": {"ωB97M-V": 61.3, "PW6B95-D3(BJ)": 70.3, "PBE0-D3(BJ)": 70.3, "r²SCAN-D4": 59.2, "range": "11.1 kJ/mol, 17% of their mean size", "signs": "agree"}, "of_which_zero_point_kJ_mol": -9.6, "entropy_at_298_K_J_mol_K": -189.9, "parting": ["H–O 1.50 Å, order 0.19"], "forming": ["Mo–H 1.72 Å, order 0.49", "Mo–O 2.21 Å, order 0.39"], "other_bonds_between_the_two": ["C–H 1.64 Å, order 0.22"], "charge_on_the_first_reactants_atoms_e": 0.27, "structure_Å": "Mo 0.00 0.00 0.00; C -1.91 -0.31 -0.59; O -2.99 -0.50 -0.90; C -0.51 -1.16 1.51; O -0.84 -1.85 2.37; C 0.26 1.23 -1.78; O 0.33 1.86 -2.71; C 0.58 -1.66 -1.07; O 0.83 -2.61 -1.66; C -0.53 1.65 1.14; O -0.84 2.54 1.78; O 3.05 0.43 -1.68; H 3.76 0.26 -2.32; Si 3.32 -0.03 -0.13; O 2.04 0.39 0.75; H 1.00 -0.54 1.29; O 3.58 -1.64 -0.12; Si 3.52 -2.80 1.04; H 4.39 -2.44 2.19; H 3.96 -4.08 0.45; H 2.12 -2.94 1.53; O 4.66 0.70 0.46; Si 4.86 1.75 1.70; H 4.45 1.14 2.99; H 4.07 2.99 1.47; H 6.30 2.10 1.76"}], "lowest_complexes_found": [{"what": "the reactants' complex", "enthalpy_over_the_free_reactants_at_298_K_kJ_mol": {"ωB97M-V": -90.0, "PW6B95-D3(BJ)": -96.4, "PBE0-D3(BJ)": -91.5, "r²SCAN-D4": -91.9, "range": "6.4 kJ/mol, 7% of their mean size", "signs": "agree"}, "entropy_at_298_K_J_mol_K": -195.5, "parting": ["H–O 0.96 Å, order 0.91"], "forming": ["Mo–H 2.90 Å, order 0.00", "Mo–O 2.33 Å, order 0.17"], "charge_on_the_first_reactants_atoms_e": -0.11}]}], "rates": {"°C": [100, 200, 300, 400], "log10_rate_constant_cm3_per_molecule_and_s": {"ωB97M-V": [-24.6, -22.9, -21.7, -20.9], "PW6B95-D3(BJ)": [-25.9, -23.9, -22.6, -21.6], "PBE0-D3(BJ)": [-25.9, -23.9, -22.6, -21.6], "r²SCAN-D4": [-24.3, -22.7, -21.6, -20.7], "range": [1.6, 1.2, 1.0, 0.9]}, "ωB97M-V_log10_chance_per_collision": [-15.0, -13.3, -12.2, -11.4], "ωB97M-V_limited_at_300_°C_by": "a saddle", "ωB97M-V_tunnelling_factor_at_the_highest_saddle": [2.8, 1.8, 1.5, 1.3]}, "doubts": ["Some of these results are doubtful; see the notes after them."], "notes_on_the_results": {"doubts": ["The product's values are for its lowest isomer, whose new ligands are 148° apart. The path may end in a higher isomer that has them side by side, and no way between the two was sought."]}, "run_times": ["search over shapes, conformers and spins, with the learned potential OrbMol-v2, 2 runs (11 to 15 atoms): 72 to 82 s each on 4 vCPUs (AMD EPYC).", "ωB97X-D3(BJ) relaxations and vibrations, and single points in four functionals, in PySCF, 2 runs (11 to 15 atoms): 1,181 to 1,636 s each on 8 vCPUs (AMD EPYC).", "search over shapes, conformers and spins, with the learned potential OrbMol-v2 (26 atoms): 330 s on 16 vCPUs (AMD EPYC).", "ωB97X-D3(BJ) relaxations and vibrations, and single points in four functionals, in PySCF (26 atoms): 15,831 s on 32 vCPUs (AMD EPYC).", "search for a reaction's path, with the learned potential OrbMol-v2, 3 runs (26 atoms): 865 to 1,174 s each on 16 vCPUs (AMD EPYC, Intel Xeon).", "ωB97X-D3(BJ) saddle search and vibrations, and single points in four functionals, in PySCF (26 atoms): 5,930 s on 32 vCPUs (AMD EPYC).", "ωB97X-D3(BJ) relaxation of a complex, its vibrations, and single points in four functionals, in PySCF (26 atoms): 9,533 s on 32 vCPUs (AMD EPYC)."]}